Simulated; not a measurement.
{"material": "Fdd2 TiP₂S₆(100) on P-31m BaSb₂O₆(10-12)", "family": "junctions of semiconductors and insulators", "design": {"substrate": "BaSb2O6", "film": "TiP2S6", "fit": 1}, "method": "One abrupt interface between two stoichiometric slabs in vacuum, at 0 K, with the film strained to the substrate. Indices are on the axes of each space group's standard setting. Each crystal was relaxed beforehand in r²SCAN+rVV10 in VASP. The learned potential PET-MAD ranked its faces and endings, and with D3 chose the arrangement, and but for magnetic metals and some other magnets set the film's thinning and inner displacements and each slab's far face, which DFT holds as they are. r²SCAN+rVV10 in our DFT code (PAW, 480 eV, dipole correction) relaxed up to 6 Å on each side of the interface, and the same atoms of each slab alone, for up to three pairs of endings. The values are those of the pair with the highest work of separation less the cost of its two cuts, which is the potential's less what the bare slabs gain in DFT. Band edges are those of the unstrained bulk crystals in HSE06, plus any spin–orbit shift from r²SCAN in VASP, lined up by the atoms' potentials in each slab's middle, and followed to the interface along any field there.", "check_against_measurements": {"summary": "The valence offsets were compared with published measurements on 103 pairs, whatever face was measured, and the conduction offsets on 40, many of them derived from measured gaps. They were 0.91 and 0.93 eV off (root mean square). Half of the valence offsets were within 0.38 eV, but 19 missed by over 1 eV, and the worst by 3.9 eV. Sorted afterwards, those with a face that is said to be made neutral by a partly filled plane, or with a warning of a field, did no better than predicting no change, and those with a gap of over 6 eV were about 1.2 eV off. The work and the dipole are unchecked. About a fifth of the library was added after this comparison: most of its magnets, ordered alloys and semimetals, every crystal of over 24 atoms, and those with Pr, Nd or a noble gas.", "properties": {"valence offset": {"bar": "missed, with a mean error in a change of 0.92 eV, against a bar of 0.35 and 1.76 for predicting no change", "least_change_taken_as_resolved": "0.95 eV"}, "conduction offset": {"bar": "missed, with a mean error in a change of 0.70 eV, against a bar of 0.35 and 1.42 for predicting no change", "least_change_taken_as_resolved": "0.95 eV"}}}, "known_limit": "Our DFT code often warns that a k-mesh, which is shifted off Γ, lacks the crystal's symmetry. For 107 bulk crystals with that warning, the HSE06 gaps were within 0.1 eV of VASP's. Its effect on the slabs is untested.", "warnings": ["Nothing tests how far the two crystals would react in time, or whether this interface could be grown. Other faces, endings or oxygen contents can give very different values."], "caution": "Some of these results are doubtful; see the notes after them.", "substrate": {"formula": "BaSb2O6", "space_group": "P-31m", "lattice_lengths_A": [5.313, 5.313, 5.758], "face": "(10-12)", "cells_in_the_ending": 1, "outer_planes_before_relaxing": "SbO, O at 0.4 Å, BaO₂ at 1.0 Å, SbO at 1.6 Å", "on_the_relaxed_bare_face": "each element's outermost atom lies at a depth of 0.0 Å for O, 1.1 Å for Sb and 1.9 Å for Ba", "hse06_gap_eV": 4.87, "r2scan_rvv10_gap_without_spin_orbit_coupling_eV": 3.77, "spin_orbit_coupling_included": true, "bare_ionisation_energy_eV": 9.07, "bare_electron_affinity_eV": 4.2}, "film": {"formula": "TiP2S6", "space_group": "Fdd2", "lattice_lengths_A": [7.633, 11.07, 21.064], "face": "(100)", "cells_in_the_ending": 1, "outer_planes_before_relaxing": "S₂, P at 1.2 Å, TiS₄ at 2.0 Å, P₂ at 3.0 Å (the cut goes through a plane of TiS₆, and leaves it partly filled, with S₂)", "on_the_relaxed_bare_face": "each element's outermost atom lies at a depth of 0.0 Å for S, 1.1 Å for P and 2.2 Å for Ti", "note": "The lattice lengths are the unstrained crystal's, and the bare levels the strained film's.", "hse06_gap_eV": 2.33, "r2scan_rvv10_gap_without_spin_orbit_coupling_eV": 1.57, "spin_orbit_coupling_included": false, "bare_ionisation_energy_eV": 7.06, "bare_electron_affinity_eV": 4.73}, "fit": "1 cell of TiP₂S₆(100) on 2 of BaSb₂O₆(10-12), with [010] along [1-210], in 115.4 Å² and 234 atoms; the film is strained by +3.1% and −4.0% in the plane and +1.3% along its normal", "values": {"valence_offset_eV": 2.1, "conduction_offset_eV": -0.44, "work_of_separation_J_per_m2": 0.49, "shortest_distance_across_A": 1.77, "interface_dipole_eV": 0.09, "alignment": "straddling (type I), with the lower conduction edge in TiP₂S₆ and the higher valence edge in TiP₂S₆"}, "standard_errors": {}, "definitions": {"valence_offset_eV": "The film's valence edge less the substrate's.", "conduction_offset_eV": "The film's conduction edge less the substrate's.", "work_of_separation_J_per_m2": "The energy to part the interface into two relaxed slabs, with the film still strained.", "shortest_distance_across_A": "The shortest distance between an atom of the substrate and one of the film.", "interface_dipole_eV": "How far joining raises the film's levels against the substrate's, from where a common vacuum level puts them."}, "search": ["the learned potential PET-MAD, with D3's dispersion, relaxed 32 placings, and has a work of separation of 0.52 J/m² for this one", "BaSb₂O₆ ends, before relaxing and in one cell of its face, in SbO, O at 0.4 Å, BaO₂ at 1.0 Å, SbO at 1.6 Å", "TiP₂S₆ ends, before relaxing and in one cell of its face, in S₂, P at 1.2 Å, TiS₄ at 2.0 Å, P₂ at 3.0 Å (the cut goes through a plane of TiS₆, and leaves it partly filled, with S₂)"], "other_endings": [], "bonding": "shortest distance across 1.77 Å (Ti–O, the film's atom first); contacts within 1.17 times their covalent radii and 0.7 Å of both atoms' shortest: Ti–O 0.9 per nm² at 1.77 Å, S–Sb 0.9 per nm² at 2.67 Å, S–Ba 3.5 per nm² at 3.20–3.53 Å", "structure": {"cell_A": [[-10.627, 0.0, 0.0], [-5.313, -10.856, 0.0], [0.0, 0.0, 56.0]], "symbols": "O Sb O O Ba O O Sb O O Sb O O Ba O O Sb O O Sb O O Ba O O Sb O O Sb O O Ba O O Sb O O Sb O O Ba O O Sb O O Sb O O Ba O O Sb O O Sb O O Ba O O Sb O O Sb O O Ba O O Sb O O Sb O O Ba O O Sb O O Sb O O Ba O O Sb O O Sb O O Ba O O Sb O O Sb O O Ba O O Sb O O Sb O O Ba O O Sb O O Sb O O Ba O O Sb O O Sb O O Ba O O Sb O O Sb O O Ba O O Sb O S S P S S Ti S S P P S S S Ti S S S P P S S S Ti S S S P P S S S Ti S S S P P S S S Ti S S S P P S S S Ti S S S P P S S S Ti S S S P P S S S Ti S S S P P S S S Ti S S S P P S S Ti S S P S S", "substrate_atoms": 144, "positions_from_the_learned_potential_A": [[-8.6, -10.75, 7.74], [-8.1, -1.69, 8.29], [-7.04, -2.99, 7.51], [-6.36, -8.93, 8.53], [-8.0, -5.25, 8.78], [-9.43, -2.76, 9.06], [-8.98, -7.95, 9.1], [-7.97, -9.68, 9.37], [-7.31, -0.73, 9.8], [-5.93, -6.43, 10.06], [-10.64, -8.37, 10.14], [-9.61, -10.06, 10.44], [-8.97, -5.05, 11.09], [-10.54, -1.62, 11.14], [-6.97, -9.11, 11.03], [-6.35, -4.12, 11.62], [-5.32, -5.82, 11.89], [-10.02, -7.7, 11.95], [-8.59, -2.64, 12.6], [-7.97, -4.52, 12.73], [-6.95, -6.22, 12.98], [-6.33, -1.13, 13.52], [-7.97, -8.65, 13.53], [-9.61, -5.31, 13.55], [-8.99, -0.22, 14.09], [-7.97, -1.92, 14.35], [-7.36, -3.81, 14.48], [-5.93, -9.58, 15.02], [-10.63, -0.62, 15.16], [-9.61, -2.32, 15.42], [-8.99, -8.08, 15.96], [-10.63, -4.75, 15.97], [-6.95, -1.41, 15.99], [-6.33, -7.18, 16.53], [-5.31, -8.88, 16.79], [-10.01, -10.77, 16.92], [-8.58, -5.68, 17.46], [-7.97, -7.57, 17.6], [-6.95, -9.27, 17.86], [-6.33, -4.18, 18.4], [-7.97, -0.85, 18.41], [-9.61, -8.37, 18.43], [-8.99, -3.28, 18.97], [-7.97, -4.97, 19.23], [-7.36, -6.87, 19.36], [-5.93, -1.78, 19.91], [-10.63, -3.67, 20.04], [-9.61, -5.37, 20.3], [-8.99, -0.28, 20.84], [-10.63, -7.8, 20.86], [-6.95, -4.47, 20.87], [-6.33, -10.22, 21.42], [-5.31, -1.06, 21.67], [-10.0, -2.97, 21.8], [-8.56, -8.69, 22.38], [-7.97, -10.6, 22.5], [-6.95, -1.5, 22.73], [-6.34, -7.12, 23.27], [-8.0, -3.88, 23.35], [-9.6, -0.6, 23.31], [-8.98, -6.25, 23.93], [-7.94, -7.96, 24.16], [-7.35, -9.9, 24.28], [-5.54, -4.68, 24.71], [-10.66, -6.69, 24.94], [-9.59, -8.37, 25.18], [-10.44, -2.53, 25.88], [-10.52, -10.76, 25.79], [-6.89, -7.42, 25.75], [-5.4, -2.43, 26.48], [-4.6, -4.1, 26.37], [-10.42, -5.69, 26.68], [-13.91, -10.75, 7.74], [-2.79, -1.69, 8.29], [-1.72, -2.99, 7.51], [-11.67, -8.93, 8.53], [-2.68, -5.25, 8.78], [-4.12, -2.76, 9.06], [-14.29, -7.95, 9.1], [-13.28, -9.68, 9.37], [-2.0, -0.73, 9.8], [-11.24, -6.43, 10.06], [-5.33, -8.37, 10.14], [-14.92, -10.06, 10.44], [-3.66, -5.05, 11.09], [-5.23, -1.62, 11.14], [-12.28, -9.11, 11.03], [-11.66, -4.12, 11.62], [-10.63, -5.82, 11.89], [-4.71, -7.7, 11.95], [-3.27, -2.64, 12.6], [-2.65, -4.52, 12.73], [-12.26, -6.22, 12.98], [-1.02, -1.13, 13.52], [-13.28, -8.65, 13.53], [-4.29, -5.31, 13.55], [-3.68, -0.22, 14.09], [-2.66, -1.92, 14.35], [-2.04, -3.81, 14.48], [-11.24, -9.58, 15.02], [-5.31, -0.62, 15.16], [-4.29, -2.32, 15.42], [-14.3, -8.08, 15.96], [-5.31, -4.75, 15.97], [-1.64, -1.41, 15.99], [-11.65, -7.18, 16.53], [-10.63, -8.88, 16.79], [-15.33, -10.77, 16.92], [-3.27, -5.68, 17.46], [-13.28, -7.57, 17.6], [-12.26, -9.27, 17.86], [-11.65, -4.18, 18.4], [-2.66, -0.85, 18.41], [-4.29, -8.37, 18.43], [-3.68, -3.28, 18.97], [-2.66, -4.97, 19.23], [-12.67, -6.87, 19.36], [-11.24, -1.78, 19.91], [-5.31, -3.67, 20.04], [-4.29, -5.37, 20.3], [-3.68, -0.28, 20.84], [-5.31, -7.8, 20.86], [-12.26, -4.47, 20.87], [-11.65, -10.24, 21.42], [-10.64, -1.08, 21.67], [-4.72, -2.95, 21.8], [-13.89, -8.78, 22.38], [-13.28, -10.65, 22.49], [-1.66, -1.46, 22.75], [-11.59, -7.35, 23.27], [-2.77, -3.98, 23.11], [-4.31, -0.53, 23.33], [-3.62, -6.39, 23.81], [-13.24, -8.08, 24.14], [-12.67, -10.01, 24.29], [-11.34, -4.87, 24.45], [-5.26, -6.71, 24.91], [-4.31, -8.46, 25.13], [-2.76, -3.78, 25.83], [-15.89, -10.85, 25.67], [-12.24, -7.57, 25.75], [-11.94, -3.69, 28.14], [-11.42, -4.06, 26.27], [-4.57, -6.01, 26.68], [-5.59, -3.9, 48.49], [-4.59, -7.2, 48.23], [-5.42, -5.45, 47.39], [-7.42, -9.44, 47.02], [-7.01, -6.17, 46.33], [-5.57, -8.06, 46.35], [-12.68, -5.09, 46.53], [-1.48, -1.86, 46.59], [-3.9, -5.3, 45.74], [-6.56, -10.85, 45.86], [-4.09, -7.08, 44.73], [-9.99, -3.9, 44.89], [-15.34, -10.15, 45.41], [-1.78, -3.47, 44.74], [-9.64, -10.67, 44.52], [-4.19, -3.68, 44.57], [-10.04, -7.26, 44.55], [-7.72, -10.85, 43.96], [-10.41, -5.45, 43.68], [-1.84, -1.71, 43.04], [-12.14, -9.31, 42.9], [-12.26, -5.12, 42.94], [-9.74, -8.93, 42.8], [-7.19, -5.21, 42.64], [-7.3, -9.21, 42.86], [-6.83, -1.82, 42.61], [-9.05, -5.47, 41.93], [-6.39, -0.04, 41.72], [-9.5, -7.24, 41.05], [-4.67, -3.87, 40.95], [-9.85, -10.62, 41.0], [-7.08, -3.51, 40.86], [-14.92, -10.62, 40.73], [-9.48, -3.87, 40.77], [-4.63, -7.24, 40.68], [-7.75, -0.04, 40.0], [-5.1, -5.47, 39.8], [-7.3, -1.81, 39.11], [-6.82, -9.3, 39.02], [-6.95, -5.19, 39.06], [-4.41, -8.93, 38.93], [-12.51, -5.19, 38.79], [-12.64, -9.3, 38.84], [-1.54, -1.81, 38.74], [-3.74, -5.47, 38.07], [-1.08, -0.04, 37.86], [-4.19, -7.24, 37.18], [-9.99, -3.87, 37.08], [-15.16, -10.62, 37.14], [-1.77, -3.51, 36.99], [-9.6, -10.62, 36.86], [-4.17, -3.87, 36.91], [-9.95, -7.24, 36.82], [-2.44, -0.04, 36.13], [-10.41, -5.47, 35.93], [-1.99, -1.81, 35.24], [-12.13, -9.3, 35.15], [-12.26, -5.19, 35.19], [-9.72, -8.93, 35.06], [-7.2, -5.19, 34.92], [-7.32, -9.3, 34.97], [-6.86, -1.81, 34.88], [-9.05, -5.47, 34.2], [-6.39, -0.04, 33.99], [-9.48, -7.25, 33.32], [-4.67, -3.77, 33.17], [-9.82, -10.64, 33.32], [-7.09, -3.5, 33.13], [-14.86, -10.51, 32.86], [-9.49, -3.89, 33.01], [-4.41, -7.09, 32.88], [-7.69, -0.03, 32.2], [-5.01, -5.36, 31.99], [-7.36, -1.86, 31.37], [-6.67, -9.04, 31.45], [-6.92, -5.23, 31.36], [-4.3, -8.77, 31.14], [-12.57, -4.57, 30.97], [-12.54, -9.36, 30.97], [-0.91, -1.55, 30.82], [-3.64, -5.31, 30.23], [-6.46, -10.5, 30.07], [-3.77, -7.14, 29.41], [-15.38, -10.04, 29.06], [-2.28, -2.72, 29.27], [-4.13, -0.97, 30.08], [-4.48, -3.85, 29.02], [-8.39, -10.6, 28.91], [-2.37, -1.03, 27.46], [-9.06, -8.88, 28.33]], "relaxed_positions_A": [[-8.6, -10.75, 7.74], [-8.1, -1.69, 8.29], [-7.04, -2.99, 7.51], [-6.36, -8.93, 8.53], [-8.0, -5.25, 8.78], [-9.43, -2.76, 9.06], [-8.98, -7.95, 9.1], [-7.97, -9.68, 9.37], [-7.31, -0.73, 9.8], [-5.93, -6.43, 10.06], [-10.64, -8.37, 10.14], [-9.61, -10.06, 10.44], [-8.97, -5.05, 11.09], [-10.54, -1.62, 11.14], [-6.97, -9.11, 11.03], [-6.35, -4.12, 11.62], [-5.32, -5.82, 11.89], [-10.02, -7.7, 11.95], [-8.59, -2.64, 12.6], [-7.97, -4.52, 12.73], [-6.95, -6.22, 12.98], [-6.33, -1.13, 13.52], [-7.97, -8.65, 13.53], [-9.61, -5.31, 13.55], [-8.99, -0.22, 14.09], [-7.97, -1.92, 14.35], [-7.36, -3.81, 14.48], [-5.93, -9.58, 15.02], [-10.63, -0.62, 15.16], [-9.61, -2.32, 15.42], [-8.99, -8.08, 15.96], [-10.63, -4.75, 15.97], [-6.95, -1.41, 15.99], [-6.33, -7.18, 16.53], [-5.31, -8.88, 16.79], [-10.01, -10.77, 16.92], [-8.58, -5.68, 17.46], [-7.97, -7.57, 17.6], [-6.95, -9.27, 17.86], [-6.33, -4.18, 18.4], [-7.97, -0.85, 18.41], [-9.61, -8.37, 18.43], [-8.99, -3.28, 18.97], [-7.97, -4.97, 19.23], [-7.36, -6.87, 19.36], [-5.93, -1.78, 19.91], [-10.63, -3.67, 20.04], [-9.61, -5.37, 20.3], [-8.99, -0.28, 20.84], [-10.63, -7.8, 20.86], [-6.95, -4.47, 20.87], [-6.33, -10.23, 21.42], [-5.31, -1.06, 21.66], [-9.99, -2.97, 21.8], [-8.55, -8.7, 22.37], [-7.97, -10.6, 22.5], [-6.95, -1.49, 22.73], [-6.34, -7.12, 23.26], [-7.96, -3.91, 23.32], [-9.6, -0.6, 23.3], [-8.98, -6.27, 23.91], [-7.94, -7.96, 24.15], [-7.35, -9.89, 24.27], [-5.55, -4.7, 24.68], [-10.66, -6.7, 24.92], [-9.59, -8.36, 25.18], [-10.45, -2.54, 25.87], [-10.53, -10.76, 25.77], [-6.89, -7.42, 25.73], [-5.4, -2.44, 26.42], [-4.61, -4.11, 26.34], [-10.41, -5.69, 26.64], [-13.91, -10.75, 7.74], [-2.79, -1.69, 8.29], [-1.72, -2.99, 7.51], [-11.67, -8.93, 8.53], [-2.68, -5.25, 8.78], [-4.12, -2.76, 9.06], [-14.29, -7.95, 9.1], [-13.28, -9.68, 9.37], [-2.0, -0.73, 9.8], [-11.24, -6.43, 10.06], [-5.33, -8.37, 10.14], [-14.92, -10.06, 10.44], [-3.66, -5.05, 11.09], [-5.23, -1.62, 11.14], [-12.28, -9.11, 11.03], [-11.66, -4.12, 11.62], [-10.63, -5.82, 11.89], [-4.71, -7.7, 11.95], [-3.27, -2.64, 12.6], [-2.65, -4.52, 12.73], [-12.26, -6.22, 12.98], [-1.02, -1.13, 13.52], [-13.28, -8.65, 13.53], [-4.29, -5.31, 13.55], [-3.68, -0.22, 14.09], [-2.66, -1.92, 14.35], [-2.04, -3.81, 14.48], [-11.24, -9.58, 15.02], [-5.31, -0.62, 15.16], [-4.29, -2.32, 15.42], [-14.3, -8.08, 15.96], [-5.31, -4.75, 15.97], [-1.64, -1.41, 15.99], [-11.65, -7.18, 16.53], [-10.63, -8.88, 16.79], [-15.33, -10.77, 16.92], [-3.27, -5.68, 17.46], [-13.28, -7.57, 17.6], [-12.26, -9.27, 17.86], [-11.65, -4.18, 18.4], [-2.66, -0.85, 18.41], [-4.29, -8.37, 18.43], [-3.68, -3.28, 18.97], [-2.66, -4.97, 19.23], [-12.67, -6.87, 19.36], [-11.24, -1.78, 19.91], [-5.31, -3.67, 20.04], [-4.29, -5.37, 20.3], [-3.68, -0.28, 20.84], [-5.31, -7.8, 20.86], [-12.26, -4.47, 20.87], [-11.65, -10.24, 21.41], [-10.63, -1.08, 21.67], [-4.74, -2.96, 21.8], [-13.88, -8.78, 22.36], [-13.28, -10.65, 22.48], [-1.65, -1.46, 22.75], [-11.59, -7.36, 23.27], [-2.78, -3.98, 23.1], [-4.3, -0.54, 23.32], [-3.62, -6.4, 23.79], [-13.24, -8.08, 24.13], [-12.68, -10.01, 24.28], [-11.36, -4.88, 24.44], [-5.25, -6.72, 24.9], [-4.3, -8.46, 25.12], [-2.77, -3.79, 25.8], [-15.9, -10.85, 25.66], [-12.24, -7.57, 25.73], [-11.97, -3.72, 28.11], [-11.42, -4.07, 26.25], [-4.56, -6.01, 26.65], [-5.58, -3.91, 48.51], [-4.58, -7.21, 48.25], [-5.41, -5.46, 47.41], [-7.41, -9.44, 47.04], [-7.01, -6.18, 46.35], [-5.56, -8.07, 46.36], [-12.67, -5.09, 46.55], [-1.47, -1.86, 46.61], [-3.89, -5.31, 45.76], [-6.55, -10.86, 45.88], [-4.08, -7.09, 44.75], [-9.98, -3.91, 44.91], [-15.33, -10.16, 45.43], [-1.77, -3.47, 44.76], [-9.64, -10.68, 44.54], [-4.18, -3.68, 44.59], [-10.03, -7.26, 44.57], [-7.71, -10.86, 43.98], [-10.4, -5.46, 43.7], [-1.84, -1.72, 43.05], [-12.13, -9.32, 42.92], [-12.25, -5.13, 42.96], [-9.73, -8.93, 42.82], [-7.18, -5.22, 42.66], [-7.29, -9.21, 42.88], [-6.82, -1.83, 42.63], [-9.04, -5.47, 41.95], [-6.38, -0.05, 41.74], [-9.49, -7.25, 41.07], [-4.66, -3.87, 40.97], [-9.84, -10.63, 41.02], [-7.07, -3.52, 40.88], [-14.91, -10.62, 40.75], [-9.47, -3.88, 40.79], [-4.62, -7.25, 40.7], [-7.74, -0.04, 40.02], [-5.09, -5.47, 39.82], [-7.29, -1.82, 39.13], [-6.81, -9.31, 39.04], [-6.94, -5.2, 39.08], [-4.4, -8.94, 38.95], [-12.5, -5.2, 38.81], [-12.63, -9.31, 38.86], [-1.53, -1.82, 38.76], [-3.73, -5.47, 38.09], [-1.07, -0.05, 37.88], [-4.18, -7.25, 37.2], [-9.98, -3.87, 37.1], [-15.15, -10.63, 37.15], [-1.76, -3.52, 37.01], [-9.59, -10.62, 36.88], [-4.16, -3.88, 36.92], [-9.94, -7.25, 36.83], [-2.43, -0.04, 36.15], [-10.4, -5.47, 35.95], [-1.98, -1.82, 35.26], [-12.12, -9.31, 35.17], [-12.25, -5.2, 35.21], [-9.71, -8.94, 35.08], [-7.19, -5.2, 34.94], [-7.31, -9.31, 34.99], [-6.85, -1.82, 34.9], [-9.04, -5.47, 34.22], [-6.39, -0.04, 34.0], [-9.46, -7.26, 33.33], [-4.65, -3.76, 33.16], [-9.83, -10.63, 33.32], [-7.08, -3.52, 33.15], [-14.89, -10.52, 32.87], [-9.48, -3.9, 33.03], [-4.41, -7.09, 32.88], [-7.71, -0.04, 32.22], [-5.01, -5.36, 31.98], [-7.37, -1.86, 31.39], [-6.69, -9.08, 31.46], [-6.92, -5.21, 31.36], [-4.31, -8.79, 31.16], [-12.58, -4.57, 30.97], [-12.55, -9.36, 31.0], [-0.85, -1.6, 30.75], [-3.64, -5.34, 30.23], [-6.47, -10.53, 30.06], [-3.8, -7.16, 29.41], [-15.39, -10.02, 29.06], [-2.3, -2.76, 29.26], [-4.09, -1.02, 30.11], [-4.51, -3.89, 29.0], [-8.4, -10.62, 28.91], [-2.39, -1.06, 27.45], [-9.11, -8.92, 28.34]], "largest_force_eV_per_A": 0.054}, "notes_on_the_results": {"warnings": ["TiP₂S₆'s bare levels, and so the dipole, are those of its partly filled plane, and may be far from a real surface's. So may the line-up, where the crystals hardly bond.", "The joined cell has rearranged, moving an atom of O in BaSb₂O₆ by 2.2 Å and an atom of S in TiP₂S₆ by 2.1 Å, and another search could end elsewhere.", "Alone, the slab of BaSb₂O₆ has rearranged, moving an atom of O by 2.4 Å. Its bare levels are that slab's, and the work is measured against it.", "Alone, the slab of TiP₂S₆ has rearranged, moving an atom of Ti by 1.5 Å. Its bare levels are that slab's, and the work is measured against it."]}, "run_times": ["structure search with the learned potential PET-MAD and D3 (234 atoms): 929 s on 16 vCPUs (AMD EPYC).", "r²SCAN+rVV10 potentials and edges of a bulk crystal in our DFT code, 2 runs (9 to 18 atoms): 5 to 48 s each on 16 vCPUs (AMD EPYC, Intel Xeon).", "HSE06 band edges of a bulk crystal in our DFT code, 2 runs (9 to 18 atoms): 8 to 22 s each on 16 vCPUs (AMD EPYC).", "r²SCAN+rVV10 relaxation of a slab in our DFT code, 3 runs (90 to 234 atoms): 104 to 968 s each on 16 vCPUs (AMD EPYC, Intel Xeon).", "r²SCAN+rVV10 single point of a slab in our DFT code, 3 runs (90 to 234 atoms): 23 to 184 s each on 16 vCPUs (AMD EPYC)."]}